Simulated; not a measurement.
{"title": "O dissolved in RuTi, between its sites and at its vacancies", "series": ["Light impurities in RuTi, at Ru vacancies", "Light impurities in RuTi, at Ti vacancies", "Light impurities in RuTi, between the sites", "O in intermetallic compounds, at vacancies", "O in intermetallic compounds, between the sites"], "method": "Plane-wave PAW DFT in VASP 6.6.1, in a neutral periodic cell of the ideal crystal, of fixed size, with no spin–orbit coupling. The supercells have no spin, though PBEsol tested the guest's main structures for a moment. The learned potentials PET-OMat-S 1.0 and PET-MAD-S 1.6 proposed structures and shaped the optimiser's steps, and give none of the values. r²SCAN relaxed them with quicker settings: a coarse 2×2×2 k-mesh, a smearing of 0.2 eV, a cutoff of 400 eV, and softer PAW datasets, some with fewer semicore shells. Those also gave the guest's force constants, by central differences with the host held still. Its final energies are single points at 500 eV, with the recommended or harder datasets, on a 5×5×5 mesh in the coarse mesh's density (Harris's energy), extrapolated from a smearing of 0.1 eV to none. For those each structure was given any symmetry that it had within 0.1 Å, and stretched to those datasets' lattice, which was relaxed at 800 eV. r²SCAN+rVV10, PBEsol and RPBE gave single points at those structures on the coarse mesh, stretched to each one's own lattice (for r²SCAN+rVV10 only to first order, by the pressure), and take r²SCAN's correction for the mesh and its force constants. Each relaxed its own gases and elements.", "search": "Each potential relaxed the guest from starts all over the crystal and within 2.8 Å of each vacancy, and shook the lowest forms. Forms with a neighbour of another element in the vacancy, and the guest at that neighbour's site, were also sought. r²SCAN screened the unlike low ones by single points, and relaxed the likeliest. A lower form can be missed, and the guest meets no other defect or guest. Twenty random cases were searched again, harder and from another seed but with the same potentials. They gave no lower interstitial, and one trap that was 0.04 eV lower. ", "definitions": "A solution energy is that of putting one guest atom in the crystal, in the lowest form found, and is positive where that costs energy. It's static unless it has the zero-point energies, of the guest and the gas alone. At a vacancy the guest may take the empty site or lie beside it, and the removed atom joins its own pure element (hexagonal close-packed Ru; hexagonal close-packed Ti), so those energies are lower in a crystal that is poor in that element, and the sites are not for one equilibrium. A binding energy is that gained when an interstitial guest meets a vacancy that is already there. A solubility is the guests per host atom in equilibrium with 1 bar of each named gas, for an ideal gas and guests that don't meet. Above about −2 it only says how far the guest's activity must fall for the solution to be dilute, and any compound that the guest forms with the host would cap it. Values at a temperature count the guest's own harmonic vibrations and its equivalent places, but not the host's vibrations, expansion, melting or changes of phase, which can be worth a decade or two. A relaxation volume is the defect's swelling of the crystal at a fixed shape: the rise in the cell's pressure times its volume, over the bulk modulus for an even scaling of the perfect crystal. A free crystal's can differ much where the crystal is anisotropic or its atoms shift under pressure, and a small one even in sign. The strain energy is roughly what the even swelling would release, and hasn't been taken off.", "known_errors": "We found no sound measurement for this sort of guest and host, so these values are unchecked. In tests, a still finer mesh moved solution and binding energies by up to 0.07 eV (6%) in eight cases, harder datasets at 600 eV by up to 0.04 eV (1%) in six, and a self-consistent density moved five solution energies by up to 0.03 eV (1%). Seventeen metals' vacancies were within 3% of a second program's. The fine mesh's own correction can be 0.6 eV (20 to 60%), so the other methods, which borrow it, aren't wholly independent. The cell's size wasn't tested. Relaxation volumes come from the coarse mesh, and were up to 12% off for five interstitials, and probably about 20% for copper's vacancy, though one doubtful test gave 50%.", "host": {"name": "RuTi", "structure": "CsCl type", "space_group": "Pm-3m (221)", "r²SCAN lattice constants, Å": [3.072, 3.072, 3.072], "r²SCAN bulk modulus, under a uniform stretch with no relaxation, GPa": 229, "supercell": "108 sites, about 13 Å or more from their images", "formation energy, eV per atom": {"r²SCAN": -0.85, "r²SCAN+rVV10": -0.85, "PBEsol": -0.75, "RPBE": -0.74}, "r²SCAN mean Bader charges, e": {"Ru": -1.43, "Ti": 1.43}}, "forms": {"as an interstitial": {"solution energy, eV": {"from O₂ gas": {"static": {"r²SCAN": -1.57, "r²SCAN+rVV10": -1.64, "PBEsol": -1.52, "RPBE": -1.01}, "with zero-point energies": {"r²SCAN": -1.53, "r²SCAN+rVV10": -1.61, "PBEsol": -1.49, "RPBE": -0.97}}, "from H₂O, leaving H₂": {"static": {"r²SCAN": 0.92, "r²SCAN+rVV10": 0.84, "PBEsol": 1.11, "RPBE": 1.36}, "with zero-point energies": {"r²SCAN": 0.7, "r²SCAN+rVV10": 0.62, "PBEsol": 0.9, "RPBE": 1.15}}}, "agreement": "r²SCAN, r²SCAN+rVV10, PBEsol and RPBE put the static solution energy from O₂ gas from -1.64 to -1.01 eV, a spread of 40% of r²SCAN's value.", "log₁₀ of the solubility in this form": {"under O₂": {"100 °C": {"r²SCAN": 16.5, "r²SCAN+rVV10": 17.5, "PBEsol": 15.9, "RPBE": 8.9}, "400 °C": {"r²SCAN": 7.2, "r²SCAN+rVV10": 7.8, "PBEsol": 6.9, "RPBE": 3.0}, "800 °C": {"r²SCAN": 3.0, "r²SCAN+rVV10": 3.4, "PBEsol": 2.8, "RPBE": 0.3}}, "under H₂O and H₂": {"100 °C": {"r²SCAN": -11.8, "r²SCAN+rVV10": -10.7, "PBEsol": -14.4, "RPBE": -17.9}, "400 °C": {"r²SCAN": -7.3, "r²SCAN+rVV10": -6.7, "PBEsol": -8.8, "RPBE": -10.7}, "800 °C": {"r²SCAN": -5.1, "r²SCAN+rVV10": -4.7, "PBEsol": -6.0, "RPBE": -7.2}}}, "r²SCAN's lowest form": {"form": "The guest lies 1.53 Å from the nearest site, which is one of Ru.", "guest's nearest atoms' distances, Å": {"Ru": [1.94, 1.94], "Ti": [2.12, 2.12, 2.12, 2.12]}, "guest's Bader charge, e": -1.28, "guest's Bader volume, Å³": 8.2, "quanta of the guest's vibrations, meV": [33, 33, 101], "relaxation volume, Å³": 9.0, "strain energy of the fixed cell, eV": 0.04, "atoms around the guest (x y z from it, Å)": "Ru 0.00 0.00 1.94; Ru 0.00 0.00 -1.94; Ti -1.50 -1.50 0.00; Ti 1.50 1.50 0.00; Ti -1.50 1.50 0.00; Ti 1.50 -1.50 0.00; Ru -3.06 0.00 -1.56; Ru 0.00 -3.06 -1.56; Ru -3.06 0.00 1.56; Ru 0.00 -3.06 1.56; Ru 0.00 3.06 -1.56; Ru 3.06 0.00 -1.56; Ru 0.00 3.06 1.56; Ru 3.06 0.00 1.56"}}, "at the Ru vacancy": {"lone vacancy's formation energy, eV": {"r²SCAN": 2.87, "r²SCAN+rVV10": 2.99, "PBEsol": 2.7, "RPBE": 2.5}, "solution energy, with the making of the vacancy, eV": {"from O₂ gas": {"static": {"r²SCAN": -1.24, "r²SCAN+rVV10": -1.27, "PBEsol": -1.37, "RPBE": -0.9}, "with zero-point energies": {"r²SCAN": -1.2, "r²SCAN+rVV10": -1.23, "PBEsol": -1.33, "RPBE": -0.86}}, "from H₂O, leaving H₂": {"static": {"r²SCAN": 1.25, "r²SCAN+rVV10": 1.22, "PBEsol": 1.27, "RPBE": 1.47}, "with zero-point energies": {"r²SCAN": 1.03, "r²SCAN+rVV10": 1.01, "PBEsol": 1.06, "RPBE": 1.26}}}, "binding energy, eV": {"static": {"r²SCAN": 2.54, "r²SCAN+rVV10": 2.61, "PBEsol": 2.54, "RPBE": 2.39}, "with zero-point energies": {"r²SCAN": 2.54, "r²SCAN+rVV10": 2.61, "PBEsol": 2.54, "RPBE": 2.38}}, "agreement": "r²SCAN, r²SCAN+rVV10, PBEsol and RPBE put the static binding energy from 2.39 to 2.61 eV, a spread of 9% of r²SCAN's value.", "log₁₀ of the vacancies per host atom that would trap half of the guests": {"100 °C": {"r²SCAN": -34.7, "r²SCAN+rVV10": -35.7, "PBEsol": -34.7, "RPBE": -32.6}, "400 °C": {"r²SCAN": -19.4, "r²SCAN+rVV10": -19.9, "PBEsol": -19.4, "RPBE": -18.2}, "800 °C": {"r²SCAN": -12.3, "r²SCAN+rVV10": -12.6, "PBEsol": -12.3, "RPBE": -11.6}}, "in r²SCAN": {"form": "The guest lies 1.3 Å from the nearest site, which is one of Ru. Site with no atom of its own within 0.7 Å: Ru (1.3 Å from the guest).", "guest's nearest atoms' distances, Å": {"Ru": [2.02], "Ti": [2.07, 2.07, 2.07, 2.07]}, "guest's Bader charge, e": -1.27, "guest's Bader volume, Å³": 9.9, "quanta of the guest's vibrations, meV": [55, 55, 67], "relaxation volume, Å³": -0.5, "strain energy of the fixed cell, eV": 0.0, "atoms around the guest (x y z from it, Å)": "Ru 2.02 0.00 0.00; Ti 0.15 -1.46 1.46; Ti 0.15 1.46 -1.46; Ti 0.15 1.46 1.46; Ti 0.15 -1.46 -1.46; Ru -1.32 0.00 3.09; Ru -1.32 -3.09 0.00; Ru -1.32 3.09 0.00; Ru -1.32 0.00 -3.09"}}, "at the Ti vacancy": {"lone vacancy's formation energy, eV": {"r²SCAN": 3.86, "r²SCAN+rVV10": 4.02, "PBEsol": 3.63, "RPBE": 3.35}, "solution energy, with the making of the vacancy, eV": {"from O₂ gas": {"static": {"r²SCAN": 1.06, "r²SCAN+rVV10": 1.04, "PBEsol": 0.8, "RPBE": 1.16}, "with zero-point energies": {"r²SCAN": 1.1, "r²SCAN+rVV10": 1.08, "PBEsol": 0.84, "RPBE": 1.2}}, "from H₂O, leaving H₂": {"static": {"r²SCAN": 3.55, "r²SCAN+rVV10": 3.53, "PBEsol": 3.44, "RPBE": 3.53}, "with zero-point energies": {"r²SCAN": 3.33, "r²SCAN+rVV10": 3.31, "PBEsol": 3.23, "RPBE": 3.32}}}, "binding energy, eV": {"static": {"r²SCAN": 1.23, "r²SCAN+rVV10": 1.33, "PBEsol": 1.3, "RPBE": 1.18}, "with zero-point energies": {"r²SCAN": 1.23, "r²SCAN+rVV10": 1.33, "PBEsol": 1.3, "RPBE": 1.17}}, "agreement": "r²SCAN, r²SCAN+rVV10, PBEsol and RPBE put the static binding energy from 1.18 to 1.33 eV, a spread of 12% of r²SCAN's value.", "log₁₀ of the vacancies per host atom that would trap half of the guests": {"100 °C": {"r²SCAN": -17.7, "r²SCAN+rVV10": -19.0, "PBEsol": -18.5, "RPBE": -16.9}, "400 °C": {"r²SCAN": -10.2, "r²SCAN+rVV10": -10.9, "PBEsol": -10.7, "RPBE": -9.8}, "800 °C": {"r²SCAN": -6.8, "r²SCAN+rVV10": -7.2, "PBEsol": -7.1, "RPBE": -6.5}}, "in r²SCAN": {"form": "The guest lies 1.28 Å from the nearest site, which is one of Ru. Site with no atom of its own within 0.7 Å: Ru (1.3 Å from the guest). An atom of Ru (3.4 Å from the guest) stands on a site of Ti.", "guest's nearest atoms' distances, Å": {"Ru": [2.03], "Ti": [2.04, 2.06, 2.09, 2.09]}, "guest's Bader charge, e": -1.27, "guest's Bader volume, Å³": 9.8, "quanta of the guest's vibrations, meV": [52, 58, 66], "relaxation volume, Å³": -2.8, "strain energy of the fixed cell, eV": 0.0, "atoms around the guest (x y z from it, Å)": "Ru 2.03 0.00 0.00; Ti 0.03 1.44 1.44; Ti 0.14 -1.45 -1.45; Ti 0.19 -1.47 1.47; Ti 0.19 1.47 -1.47; Ru -1.31 -3.09 0.00; Ru -1.31 0.00 -3.09; Ru -2.71 1.40 1.40; Ru -1.29 -0.02 3.14; Ru -1.29 3.14 -0.02; Ti -2.80 -1.39 1.49; Ti -2.80 1.49 -1.39"}}}, "run_times": ["a perfect crystal, relaxed in r²SCAN in VASP, 4 runs (2 atoms): 64 to 251 s each on 32 vCPUs (AMD EPYC).", "a perfect crystal, relaxed in PBEsol in VASP, 3 runs (2 atoms): 33 to 151 s each on 32 vCPUs (AMD EPYC, Intel Xeon).", "a perfect crystal, relaxed in RPBE in VASP, 3 runs (2 atoms): 52 to 138 s each on 32 vCPUs (AMD EPYC).", "a perfect crystal, relaxed in r²SCAN+rVV10 in VASP, 3 runs (2 atoms): 94 to 262 s each on 32 vCPUs (AMD EPYC, Intel Xeon).", "a reference gas, relaxed in r²SCAN in VASP, with its vibrations, 3 runs (2 to 3 atoms): 197 to 478 s each on 16 vCPUs (AMD EPYC).", "a reference gas, relaxed in PBEsol in VASP, with its vibrations, 3 runs (2 to 3 atoms): 195 to 297 s each on 16 vCPUs (AMD EPYC, Intel Xeon).", "a reference gas, relaxed in RPBE in VASP, with its vibrations, 3 runs (2 to 3 atoms): 90 to 297 s each on 16 vCPUs (AMD EPYC, Intel Xeon).", "a reference gas, relaxed in r²SCAN+rVV10 in VASP, with its vibrations, 3 runs (2 to 3 atoms): 550 to 1,077 s each on 16 vCPUs (AMD EPYC).", "single points in r²SCAN and r²SCAN+rVV10 in VASP, with Bader charges by critic2, and r²SCAN's levels on the fine mesh, 8 runs (107 to 109 atoms): 3,050 to 11,454 s each on 32 vCPUs (AMD EPYC, Intel Xeon).", "a PBEsol single point in VASP, on the coarse mesh, 8 runs (107 to 109 atoms): 1,042 to 1,807 s each on 16 vCPUs (AMD EPYC).", "a RPBE single point in VASP, on the coarse mesh, 8 runs (107 to 109 atoms): 997 to 2,540 s each on 16 vCPUs (AMD EPYC, Intel Xeon).", "a search for forms and paths with the learned potential PET-OMat-S 1.0, which only proposes structures (109 atoms): 460 s on 8 vCPUs (AMD EPYC).", "a search for forms and paths with the learned potential PET-MAD-S 1.6, which only proposes structures (109 atoms): 431 s on 8 vCPUs (AMD EPYC).", "the choice of the next runs, with any further paths from the learned potential PET-OMat-S 1.0, 6 runs: 2 to 3 s each on 4 vCPUs (AMD EPYC, Intel Xeon).", "a r²SCAN single point in VASP, to screen a proposed structure, 13 runs (107 to 109 atoms): 811 to 1,933 s each on 16 vCPUs (AMD EPYC, Intel Xeon).", "a r²SCAN relaxation in VASP, with the guest's force constants, 4 runs (108 to 109 atoms): 2,780 to 3,688 s each on 32 vCPUs (AMD EPYC, Intel Xeon).", "a r²SCAN search for a saddle in VASP, with the guest's force constants and a descent to its ends, 3 runs (109 atoms): 4,512 to 16,558 s each on 32 vCPUs (AMD EPYC).", "PBEsol single points in VASP, with and without spin, 4 runs (108 to 109 atoms): 2,706 to 3,821 s each on 16 vCPUs (AMD EPYC).", "a search for single sites' forms with the learned potential PET-MAD-S 1.6, which only proposes structures, 2 runs (107 atoms): 263 to 412 s each on 4 vCPUs (AMD EPYC).", "a search for single sites' forms with the learned potential PET-OMat-S 1.0, which only proposes structures, 2 runs (107 atoms): 197 to 323 s each on 4 vCPUs (AMD EPYC).", "a r²SCAN relaxation in VASP, 2 runs (107 atoms): 891 to 994 s each on 32 vCPUs (Intel Xeon).", "a search for the guest's forms at a vacancy with the learned potential PET-OMat-S 1.0, which only proposes structures, 4 runs (108 atoms): 93 to 124 s each on 8 vCPUs (AMD EPYC, Intel Xeon).", "a search for the guest's forms at a vacancy with the learned potential PET-MAD-S 1.6, which only proposes structures, 2 runs (108 atoms): 131 to 360 s each on 8 vCPUs (AMD EPYC)."]}